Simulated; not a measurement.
{"title": "S dissolved in ε-TaN, between its sites and at its vacancies", "series": ["Light impurities in ε-TaN, at N vacancies", "Light impurities in ε-TaN, at Ta vacancies", "Light impurities in ε-TaN, between the sites", "S in conducting nitrides, at vacancies", "S in conducting nitrides, between the sites"], "method": "Plane-wave PAW DFT in VASP 6.6.1, in a neutral periodic cell of the ideal crystal, of fixed size, with no spin–orbit coupling. The supercells have no spin, though PBEsol tested the guest's main structures for a moment. The learned potentials PET-OMat-S 1.0 and PET-MAD-S 1.6 proposed structures and shaped the optimiser's steps, and give none of the values. r²SCAN relaxed them with quicker settings: a coarse 2×2×2 k-mesh, a smearing of 0.2 eV, a cutoff of 400 eV, and softer PAW datasets, some with fewer semicore shells. Those also gave the guest's force constants, by central differences with the host held still. Its final energies are single points at 500 eV, with the recommended or harder datasets, on a 6×6×5 mesh in the coarse mesh's density (Harris's energy), extrapolated from a smearing of 0.1 eV to none. For those each structure was given any symmetry that it had within 0.1 Å, and stretched to those datasets' lattice, which was relaxed at 800 eV. r²SCAN+rVV10, PBEsol and RPBE gave single points at those structures on the coarse mesh, stretched to each one's own lattice (for r²SCAN+rVV10 only to first order, by the pressure), and take r²SCAN's correction for the mesh and its force constants. Each relaxed its own gases and elements.", "search": "Each potential relaxed the guest from starts all over the crystal and within 2.8 Å of each vacancy, and shook the lowest forms. Forms with a neighbour of another element in the vacancy, and the guest at that neighbour's site, were also sought. r²SCAN screened the unlike low ones by single points, and relaxed the likeliest. A lower form can be missed, and the guest meets no other defect or guest. Twenty random cases were searched again, harder and from another seed but with the same potentials. They gave no lower interstitial, and one trap that was 0.04 eV lower. ", "definitions": "A solution energy is that of putting one guest atom in the crystal, in the lowest form found, and is positive where that costs energy. It's static unless it has the zero-point energies, of the guest and the gas alone. At a vacancy the guest may take the empty site or lie beside it, and the removed atom joins its own pure element (N₂ gas; body-centred cubic Ta), so those energies are lower in a crystal that is poor in that element, and the sites are not for one equilibrium. A binding energy is that gained when an interstitial guest meets a vacancy that is already there. A solubility is the guests per host atom in equilibrium with 1 bar of each named gas, for an ideal gas and guests that don't meet. Above about −2 it only says how far the guest's activity must fall for the solution to be dilute, and any compound that the guest forms with the host would cap it. Values at a temperature count the guest's own harmonic vibrations and its equivalent places, but not the host's vibrations, expansion, melting or changes of phase, which can be worth a decade or two. A relaxation volume is the defect's swelling of the crystal at a fixed shape: the rise in the cell's pressure times its volume, over the bulk modulus for an even scaling of the perfect crystal. A free crystal's can differ much where the crystal is anisotropic or its atoms shift under pressure, and a small one even in sign. The strain energy is roughly what the even swelling would release, and hasn't been taken off.", "known_errors": "We found no sound measurement for this sort of guest and host, so these values are unchecked. In tests, a still finer mesh moved solution and binding energies by up to 0.07 eV (6%) in eight cases, harder datasets at 600 eV by up to 0.04 eV (1%) in six, and a self-consistent density moved five solution energies by up to 0.03 eV (1%). Seventeen metals' vacancies were within 3% of a second program's. The fine mesh's own correction can be 0.6 eV (20 to 60%), so the other methods, which borrow it, aren't wholly independent. The cell's size wasn't tested. Relaxation volumes come from the coarse mesh, and were up to 12% off for five interstitials, and probably about 20% for copper's vacancy, though one doubtful test gave 50%.", "doubts": ["Some of these results are doubtful; see the notes after them."], "host": {"name": "ε-TaN", "structure": "the hexagonal ε phase", "space_group": "P-62m (189)", "r²SCAN lattice constants, Å": [5.209, 5.209, 2.912], "r²SCAN bulk modulus, under a uniform stretch with no relaxation, GPa": 334, "supercell": "96 sites, about 10 Å or more from their images", "formation energy, eV per atom": {"r²SCAN": -1.33, "r²SCAN+rVV10": -1.4, "PBEsol": -1.34, "RPBE": -0.98}, "r²SCAN mean Bader charges, e": {"Ta": 1.67, "N": -1.67}}, "forms": {"as an interstitial": {"solution energy, eV": {"from S₂ gas": {"static": {"r²SCAN": 3.85, "r²SCAN+rVV10": 3.69, "PBEsol": 3.52, "RPBE": 3.94}, "with zero-point energies": {"r²SCAN": 3.92, "r²SCAN+rVV10": 3.76, "PBEsol": 3.59, "RPBE": 4.01}}, "from H₂S, leaving H₂": {"static": {"r²SCAN": 4.67, "r²SCAN+rVV10": 4.51, "PBEsol": 4.49, "RPBE": 4.71}, "with zero-point energies": {"r²SCAN": 4.63, "r²SCAN+rVV10": 4.46, "PBEsol": 4.44, "RPBE": 4.67}}}, "agreement": "r²SCAN, r²SCAN+rVV10, PBEsol and RPBE put the static solution energy from S₂ gas from 3.52 to 3.94 eV, a spread of 11% of r²SCAN's value.", "log₁₀ of the solubility in this form": {"under S₂": {"100 °C": {"r²SCAN": -57.6, "r²SCAN+rVV10": -55.5, "PBEsol": -53.2, "RPBE": -58.8}, "400 °C": {"r²SCAN": -34.2, "r²SCAN+rVV10": -33.0, "PBEsol": -31.7, "RPBE": -34.8}, "800 °C": {"r²SCAN": -23.2, "r²SCAN+rVV10": -22.5, "PBEsol": -21.7, "RPBE": -23.6}}, "under H₂S and H₂": {"100 °C": {"r²SCAN": -65.5, "r²SCAN+rVV10": -63.4, "PBEsol": -63.2, "RPBE": -66.2}, "400 °C": {"r²SCAN": -37.5, "r²SCAN+rVV10": -36.3, "PBEsol": -36.2, "RPBE": -37.9}, "800 °C": {"r²SCAN": -24.4, "r²SCAN+rVV10": -23.6, "PBEsol": -23.6, "RPBE": -24.6}}}, "r²SCAN's lowest form": {"form": "The guest is on a site of N, 0.13 Å from its centre. An atom of N (2.3 Å from the guest) lies off the sites, or shares one.", "guest's nearest atoms' distances, Å": {"Ta": [2.26, 2.28, 2.33, 2.34, 2.4], "N": [2.33, 2.75, 2.84, 2.86, 2.9, 2.92]}, "guest's Bader charge, e": -1.18, "guest's Bader volume, Å³": 14.3, "quanta of the guest's vibrations, meV": [56, 60, 65], "relaxation volume, Å³": 16.5, "strain energy of the fixed cell, eV": 0.26, "atoms around the guest (x y z from it, Å)": "Ta -2.26 0.08 -0.04; Ta 0.72 -1.59 1.47; N -1.32 1.19 -1.50; Ta 0.69 1.69 1.45; Ta 0.70 -1.55 -1.60; Ta 0.69 1.67 -1.58; N -0.37 -2.73 -0.07; N 2.25 -1.74 -0.07; N 0.09 0.06 2.85; N 2.23 1.86 -0.07; N -0.35 2.90 -0.02; N 0.13 0.01 -3.05; Ta 3.24 0.07 -0.07; Ta -1.97 0.07 2.84"}, "other low forms": [{"static energy over that form, eV": {"r²SCAN": 0.01, "r²SCAN+rVV10": 0.01, "PBEsol": 0.04, "RPBE": 0.01}, "in r²SCAN": {"form": "The guest is on a site of N, 0.2 Å from its centre. An atom of N (2.5 Å from the guest) lies off the sites, or shares one.", "guest's nearest atoms' distances, Å": {"Ta": [2.21, 2.35, 2.35, 2.38, 2.38], "N": [2.51, 2.79, 2.79]}, "guest's Bader charge, e": -1.22, "guest's Bader volume, Å³": 14.8, "quanta of the guest's vibrations, meV": [52, 57, 68], "relaxation volume, Å³": 16.9, "strain energy of the fixed cell, eV": 0.27, "atoms around the guest (x y z from it, Å)": "Ta 1.10 1.91 0.00; Ta 0.98 -1.51 1.51; Ta -1.80 0.09 1.51; Ta 1.00 -1.52 -1.53; Ta -1.82 0.11 -1.53; N -1.02 -1.77 -1.47; N 2.53 -1.17 0.00; N -2.28 1.61 0.00; N -0.10 -0.17 2.90; N -0.06 -0.11 -2.99; N -2.80 -1.13 0.05; N 0.42 -2.99 0.05; Ta -1.69 -2.92 0.04; Ta 0.93 1.61 2.90; N 3.08 1.63 -0.01; N -0.13 3.48 -0.01; Ta 0.94 1.63 -2.95"}}]}, "at the N vacancy": {"solution energy, with the making of the vacancy, eV": {"from S₂ gas": {"static": {"r²SCAN": 3.58, "r²SCAN+rVV10": 3.56, "PBEsol": 3.33, "RPBE": 3.19}, "with zero-point energies": {"r²SCAN": 3.64, "r²SCAN+rVV10": 3.62, "PBEsol": 3.4, "RPBE": 3.26}}, "from H₂S, leaving H₂": {"static": {"r²SCAN": 4.39, "r²SCAN+rVV10": 4.37, "PBEsol": 4.3, "RPBE": 3.96}, "with zero-point energies": {"r²SCAN": 4.35, "r²SCAN+rVV10": 4.32, "PBEsol": 4.25, "RPBE": 3.92}}}, "binding energy, eV": {"static": {"r²SCAN": 4.0, "r²SCAN+rVV10": 4.03, "PBEsol": 3.82, "RPBE": 3.62}, "with zero-point energies": {"r²SCAN": 4.0, "r²SCAN+rVV10": 4.03, "PBEsol": 3.82, "RPBE": 3.62}}, "log₁₀ of the vacancies per host atom that would trap half of the guests": {"100 °C": {"r²SCAN": -53.6, "r²SCAN+rVV10": -54.0, "PBEsol": -51.2, "RPBE": -48.4}, "400 °C": {"r²SCAN": -29.5, "r²SCAN+rVV10": -29.7, "PBEsol": -28.2, "RPBE": -26.6}, "800 °C": {"r²SCAN": -18.3, "r²SCAN+rVV10": -18.5, "PBEsol": -17.5, "RPBE": -16.5}}, "in r²SCAN": {"form": "The guest is on a site of N, 0.12 Å from its centre.", "guest's nearest atoms' distances, Å": {"Ta": [2.22, 2.33, 2.33, 2.33, 2.33], "N": [2.8, 2.8]}, "guest's Bader charge, e": -1.3, "guest's Bader volume, Å³": 15.0, "quanta of the guest's vibrations, meV": [56, 61, 63], "relaxation volume, Å³": 10.8, "strain energy of the fixed cell, eV": 0.11}}}, "notes_on_the_results": {"doubts": ["The fixed cell holds 0.26 eV of strain with the lowest interstitial, and in a larger one its energy would probably be lower by half of that or more."]}, "run_times": ["a perfect crystal, relaxed in r²SCAN in VASP, 3 runs (1 to 6 atoms): 60 to 465 s each on 32 vCPUs (AMD EPYC).", "a perfect crystal, relaxed in PBEsol in VASP, 2 runs (1 to 6 atoms): 65 to 263 s each on 32 vCPUs (Intel Xeon).", "a perfect crystal, relaxed in RPBE in VASP, 2 runs (1 to 6 atoms): 53 to 246 s each on 32 vCPUs (AMD EPYC).", "a perfect crystal, relaxed in r²SCAN+rVV10 in VASP, 2 runs (1 to 6 atoms): 73 to 305 s each on 32 vCPUs (AMD EPYC).", "a reference gas, relaxed in r²SCAN in VASP, with its vibrations, 4 runs (2 to 3 atoms): 197 to 384 s each on 16 vCPUs (AMD EPYC).", "a reference gas, relaxed in PBEsol in VASP, with its vibrations, 4 runs (2 to 3 atoms): 131 to 232 s each on 16 vCPUs (AMD EPYC).", "a reference gas, relaxed in RPBE in VASP, with its vibrations, 4 runs (2 to 3 atoms): 90 to 222 s each on 16 vCPUs (AMD EPYC, Intel Xeon).", "a reference gas, relaxed in r²SCAN+rVV10 in VASP, with its vibrations, 4 runs (2 to 3 atoms): 550 to 1,448 s each on 16 vCPUs (AMD EPYC, Intel Xeon).", "single points in r²SCAN and r²SCAN+rVV10 in VASP, with Bader charges by critic2, and r²SCAN's levels on the fine mesh, 12 runs (95 to 97 atoms): 1,438 to 7,616 s each on 32 vCPUs (AMD EPYC, Intel Xeon).", "a PBEsol single point in VASP, on the coarse mesh, 12 runs (95 to 97 atoms): 300 to 561 s each on 16 vCPUs (AMD EPYC, Intel Xeon).", "a RPBE single point in VASP, on the coarse mesh, 12 runs (95 to 97 atoms): 430 to 976 s each on 16 vCPUs (AMD EPYC, Intel Xeon).", "a search for forms and paths with the learned potential PET-OMat-S 1.0, which only proposes structures (97 atoms): 1,530 s on 8 vCPUs (Intel Xeon).", "a search for forms and paths with the learned potential PET-MAD-S 1.6, which only proposes structures (97 atoms): 2,263 s on 8 vCPUs (AMD EPYC).", "the choice of the next runs, with any further paths from the learned potential PET-OMat-S 1.0, 10 runs: 3 to 298 s each on 4 vCPUs (AMD EPYC, Intel Xeon).", "a r²SCAN single point in VASP, to screen a proposed structure, 93 runs (95 to 97 atoms): 240 to 789 s each on 16 vCPUs (AMD EPYC, Intel Xeon).", "a r²SCAN relaxation in VASP, with the guest's force constants, 5 runs (96 to 97 atoms): 947 to 1,981 s each on 32 vCPUs (AMD EPYC, Intel Xeon).", "a r²SCAN search for a saddle in VASP, with the guest's force constants and a descent to its ends, 8 runs (97 atoms): 1,312 to 8,960 s each on 32 vCPUs (AMD EPYC, Intel Xeon).", "a r²SCAN search for a saddle in VASP, from an elastic band, with the guest's force constants and a descent to its ends (97 atoms): 8,419 s on 32 vCPUs (AMD EPYC).", "PBEsol single points in VASP, with and without spin, 4 runs (96 to 97 atoms): 939 to 1,144 s each on 16 vCPUs (AMD EPYC, Intel Xeon).", "a search for single sites' forms with the learned potential PET-MAD-S 1.6, which only proposes structures, 2 runs (95 atoms): 555 to 1,180 s each on 4 vCPUs (AMD EPYC).", "a search for single sites' forms with the learned potential PET-OMat-S 1.0, which only proposes structures, 2 runs (95 atoms): 402 to 789 s each on 4 vCPUs (AMD EPYC, Intel Xeon).", "a r²SCAN relaxation in VASP, 2 runs (95 atoms): 585 to 725 s each on 32 vCPUs (AMD EPYC, Intel Xeon).", "a search for the guest's forms at a vacancy with the learned potential PET-OMat-S 1.0, which only proposes structures, 4 runs (96 atoms): 160 to 241 s each on 8 vCPUs (AMD EPYC, Intel Xeon).", "a search for the guest's forms at a vacancy with the learned potential PET-MAD-S 1.6, which only proposes structures, 2 runs (96 atoms): 167 to 371 s each on 8 vCPUs (AMD EPYC, Intel Xeon)."]}